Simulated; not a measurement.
{"material": "C2/c Bi₂Ti₄O₁₁(100) on I4/mmm Sr₂TiO₄(001)", "family": "junctions of semiconductors and insulators", "design": {"substrate": "Sr2TiO4", "film": "Bi2Ti4O11", "fit": 1}, "method": "One abrupt interface between two stoichiometric slabs in vacuum, at 0 K, with the film strained to the substrate. Indices are on the axes of each space group's standard setting. Each crystal was relaxed beforehand in r²SCAN+rVV10 in VASP. The learned potential PET-MAD ranked its faces and endings, and with D3 chose the arrangement, and but for magnetic metals and some other magnets set the film's thinning and inner displacements and each slab's far face, which DFT holds as they are. r²SCAN+rVV10 in our DFT code (PAW, 480 eV, dipole correction) relaxed up to 6 Å on each side of the interface, and the same atoms of each slab alone, for up to three pairs of endings. The values are those of the pair with the highest work of separation less the cost of its two cuts, which is the potential's less what the bare slabs gain in DFT. Band edges are those of the unstrained bulk crystals in HSE06, plus any spin–orbit shift from r²SCAN in VASP, lined up by the atoms' potentials in each slab's middle, and followed to the interface along any field there.", "check_against_measurements": {"summary": "The valence offsets were compared with published measurements on 103 pairs, whatever face was measured, and the conduction offsets on 40, many of them derived from measured gaps. They were 0.91 and 0.93 eV off (root mean square). Half of the valence offsets were within 0.38 eV, but 19 missed by over 1 eV, and the worst by 3.9 eV. Sorted afterwards, those with a face that is said to be made neutral by a partly filled plane, or with a warning of a field, did no better than predicting no change, and those with a gap of over 6 eV were about 1.2 eV off. The work and the dipole are unchecked. About a fifth of the library was added after this comparison: most of its magnets, ordered alloys and semimetals, every crystal of over 24 atoms, and those with Pr, Nd or a noble gas.", "properties": {"valence offset": {"bar": "missed, with a mean error in a change of 0.92 eV, against a bar of 0.35 and 1.76 for predicting no change", "least_change_taken_as_resolved": "0.95 eV"}, "conduction offset": {"bar": "missed, with a mean error in a change of 0.70 eV, against a bar of 0.35 and 1.42 for predicting no change", "least_change_taken_as_resolved": "0.95 eV"}}}, "known_limit": "Our DFT code often warns that a k-mesh, which is shifted off Γ, lacks the crystal's symmetry. For 107 bulk crystals with that warning, the HSE06 gaps were within 0.1 eV of VASP's. Its effect on the slabs is untested.", "warnings": ["Only those faces of Bi₂Ti₄O₁₁ that have small cells were tried, so it may have one of lower energy.", "Nothing tests how far the two crystals would react in time, or whether this interface could be grown. Other faces, endings or oxygen contents can give very different values."], "caution": "Some of these results are doubtful; see the notes after them.", "substrate": {"formula": "Sr2TiO4", "space_group": "I4/mmm", "lattice_lengths_A": [3.881, 3.881, 12.579], "face": "(001)", "cells_in_the_ending": 1, "outer_planes_before_relaxing": "SrO, TiO₂ at 2.0 Å", "on_the_relaxed_bare_face": "each element's outermost atom lies at a depth of 0.0 Å for O, 0.2 Å for Sr and 1.9 Å for Ti", "hse06_gap_eV": 3.53, "r2scan_rvv10_gap_without_spin_orbit_coupling_eV": 2.43, "spin_orbit_coupling_included": true, "bare_ionisation_energy_eV": 4.86, "bare_electron_affinity_eV": 1.32}, "film": {"formula": "Bi2Ti4O11", "space_group": "C2/c", "lattice_lengths_A": [14.6, 3.801, 14.941], "face": "(100)", "cells_in_the_ending": 1, "outer_planes_before_relaxing": "BiO, O at 0.8 Å, O at 1.3 Å, BiO at 2.1 Å (the cut goes through a plane of Bi₂O₂, and leaves it partly filled, with BiO)", "on_the_relaxed_bare_face": "each element's outermost atom lies at a depth of 0.0 Å for O, 0.1 Å for Bi and 2.4 Å for Ti", "note": "The lattice lengths are the unstrained crystal's, and the bare levels the strained film's.", "hse06_gap_eV": 3.56, "r2scan_rvv10_gap_without_spin_orbit_coupling_eV": 2.52, "spin_orbit_coupling_included": true, "bare_ionisation_energy_eV": 7.01, "bare_electron_affinity_eV": 3.45}, "fit": "1 cell of Bi₂Ti₄O₁₁(100) on 4 of Sr₂TiO₄(001), with [010] along [010], in 60.3 Å² and 186 atoms; the film is strained by +3.9% and +2.1% in the plane and −1.7% along its normal", "values": {"valence_offset_eV": -0.85, "conduction_offset_eV": -0.83, "work_of_separation_J_per_m2": 0.72, "shortest_distance_across_A": 2.11, "interface_dipole_eV": 1.3, "alignment": "staggered (type II), with the lower conduction edge in Bi₂Ti₄O₁₁ and the higher valence edge in Sr₂TiO₄"}, "standard_errors": {}, "definitions": {"valence_offset_eV": "The film's valence edge less the substrate's.", "conduction_offset_eV": "The film's conduction edge less the substrate's.", "work_of_separation_J_per_m2": "The energy to part the interface into two relaxed slabs, with the film still strained.", "shortest_distance_across_A": "The shortest distance between an atom of the substrate and one of the film.", "interface_dipole_eV": "How far joining raises the film's levels against the substrate's, from where a common vacuum level puts them."}, "search": ["the learned potential PET-MAD, with D3's dispersion, relaxed 32 placings, and has a work of separation of 0.79 J/m² for this one", "Sr₂TiO₄ ends, before relaxing and in one cell of its face, in SrO, TiO₂ at 2.0 Å", "Bi₂Ti₄O₁₁ ends, before relaxing and in one cell of its face, in BiO, O at 0.8 Å, O at 1.3 Å, BiO at 2.1 Å (the cut goes through a plane of Bi₂O₂, and leaves it partly filled, with BiO)"], "other_endings": [], "bonding": "shortest distance across 2.11 Å (Bi–O, the film's atom first); contacts within 1.17 times their covalent radii and 0.7 Å of both atoms' shortest: Bi–O 1.7 per nm² at 2.11 Å, O–Sr 5.0 per nm² at 2.42–2.81 Å", "structure": {"cell_A": [[3.881, 0.0, 0.0], [0.0, 15.525, 0.0], [0.0, 0.0, 56.0]], "symbols": "O Sr Ti O O Sr O O Sr Ti O O Sr O O Sr Ti O O Sr O O Sr Ti O O Sr O O Sr Ti O O Sr O O Sr Ti O O Sr O O Sr Ti O O Sr O O Sr Ti O O Sr O O Sr Ti O O Sr O O Sr Ti O O Sr O O Sr Ti O O Sr O O Sr Ti O O Sr O Bi O O O O Bi Ti Ti O O O O Ti Ti O O O O O O Ti Ti O O O O Ti Ti Bi Bi O O O O O O O O Bi Bi Ti Ti O O O O Ti Ti O O O O O O Ti Ti O O O O Ti Ti Bi Bi O O O O O O O O Bi Bi Ti Ti O O O O Ti Ti O O O O O O Ti Ti O O O O Ti Ti Bi O O O O Bi", "substrate_atoms": 84, "positions_from_the_learned_potential_A": [[3.87, 15.52, 7.22], [1.95, 1.95, 7.39], [0.0, 0.0, 9.16], [1.94, 0.0, 9.17], [3.88, 1.94, 9.17], [1.94, 1.94, 11.02], [3.88, 0.0, 11.17], [1.94, 1.94, 13.48], [0.0, 0.0, 13.64], [1.94, 1.94, 15.47], [0.0, 1.94, 15.47], [1.94, 0.0, 15.47], [0.0, 0.0, 17.31], [1.94, 1.94, 17.46], [3.88, 15.49, 19.78], [1.94, 1.98, 19.96], [3.87, 0.03, 21.83], [1.94, 0.01, 21.79], [3.88, 1.94, 21.78], [1.94, 1.95, 23.61], [3.86, 3.83, 23.78], [3.87, 3.88, 7.22], [1.95, 5.83, 7.39], [0.0, 3.89, 9.16], [1.94, 3.88, 9.17], [3.88, 5.82, 9.17], [1.94, 5.82, 11.02], [3.88, 3.88, 11.17], [1.94, 5.82, 13.48], [0.0, 3.88, 13.64], [1.94, 5.82, 15.47], [0.0, 5.82, 15.47], [1.94, 3.88, 15.47], [0.0, 3.88, 17.31], [1.94, 5.82, 17.46], [3.88, 3.88, 19.78], [1.95, 5.76, 19.97], [0.02, 3.9, 21.88], [1.94, 3.86, 21.82], [3.87, 5.8, 21.8], [2.15, 5.91, 23.95], [0.01, 7.81, 23.64], [3.87, 7.76, 7.22], [1.95, 9.71, 7.39], [0.0, 7.77, 9.16], [1.94, 7.76, 9.17], [3.88, 9.7, 9.17], [1.94, 9.71, 11.02], [3.88, 7.76, 11.17], [1.94, 9.7, 13.48], [0.0, 7.76, 13.64], [1.94, 9.7, 15.47], [0.0, 9.7, 15.47], [1.94, 7.76, 15.47], [0.0, 7.76, 17.31], [1.94, 9.7, 17.46], [0.01, 7.75, 19.73], [1.95, 9.61, 19.92], [0.03, 7.7, 21.77], [1.95, 7.73, 21.7], [0.0, 9.72, 21.68], [1.94, 9.63, 23.41], [3.86, 11.59, 23.77], [3.87, 11.64, 7.22], [1.95, 13.59, 7.39], [0.0, 11.65, 9.16], [1.94, 11.65, 9.17], [3.88, 13.59, 9.17], [1.94, 13.59, 11.02], [3.88, 11.64, 11.17], [1.94, 13.58, 13.48], [0.0, 11.64, 13.64], [1.94, 13.58, 15.47], [0.0, 13.58, 15.47], [1.94, 11.64, 15.47], [0.0, 11.64, 17.31], [1.94, 13.58, 17.46], [3.87, 11.71, 19.76], [1.93, 13.67, 19.96], [3.88, 11.66, 21.65], [1.93, 11.66, 21.75], [3.88, 13.58, 21.83], [1.9, 13.67, 23.69], [3.87, 0.05, 23.73], [0.95, 14.98, 48.67], [3.23, 0.87, 48.78], [3.39, 13.48, 47.99], [1.52, 3.52, 47.61], [1.33, 0.42, 46.81], [2.94, 1.95, 46.98], [1.39, 4.81, 46.32], [3.33, 12.96, 46.25], [1.42, 13.19, 46.12], [3.38, 5.31, 46.37], [1.44, 6.74, 45.52], [3.35, 14.59, 45.26], [1.39, 14.79, 44.96], [3.38, 6.9, 45.04], [1.43, 3.65, 44.98], [3.37, 11.33, 45.32], [1.55, 0.98, 44.23], [3.33, 8.65, 44.39], [3.36, 5.97, 43.54], [1.42, 13.86, 43.44], [3.37, 10.43, 43.78], [1.41, 2.62, 43.44], [3.38, 2.87, 43.16], [1.43, 10.73, 43.35], [3.36, 12.07, 42.34], [1.44, 4.3, 42.34], [3.43, 4.6, 42.23], [1.35, 12.36, 42.23], [2.94, 15.45, 41.74], [1.85, 7.69, 41.75], [3.42, 9.21, 41.67], [1.37, 1.45, 41.66], [3.3, 6.2, 40.98], [1.49, 13.97, 40.98], [3.43, 3.73, 40.45], [1.36, 11.5, 40.45], [3.31, 0.73, 39.75], [1.48, 8.48, 39.75], [3.79, 10.02, 39.68], [1.0, 2.25, 39.67], [3.28, 5.34, 39.2], [1.5, 13.1, 39.2], [3.38, 13.39, 39.09], [1.42, 5.62, 39.09], [3.36, 7.06, 38.23], [1.44, 14.82, 38.23], [3.36, 15.08, 37.9], [1.42, 7.32, 37.9], [3.38, 3.94, 37.92], [1.42, 11.71, 37.91], [3.49, 1.29, 37.12], [1.31, 9.05, 37.12], [1.42, 6.39, 36.35], [3.38, 14.15, 36.35], [1.43, 10.79, 36.36], [3.36, 3.03, 36.36], [1.44, 3.28, 36.03], [3.36, 11.04, 36.03], [1.42, 12.48, 35.18], [3.38, 4.71, 35.18], [1.49, 5.01, 35.07], [3.29, 12.77, 35.07], [1.0, 0.34, 34.58], [3.79, 8.1, 34.58], [1.48, 9.62, 34.5], [3.31, 1.86, 34.5], [1.36, 6.61, 33.81], [3.43, 14.38, 33.81], [1.49, 4.14, 33.29], [3.3, 11.91, 33.28], [1.37, 1.14, 32.58], [3.42, 8.89, 32.59], [1.85, 10.42, 32.51], [2.94, 2.66, 32.51], [1.34, 5.75, 32.03], [3.44, 13.51, 32.03], [1.42, 13.79, 31.83], [3.31, 6.02, 31.91], [1.36, 7.44, 31.05], [3.36, 15.22, 30.98], [1.39, 15.52, 30.58], [3.32, 7.72, 30.79], [1.34, 4.38, 30.72], [3.42, 12.05, 30.79], [1.37, 1.72, 29.89], [3.11, 9.43, 30.19], [3.27, 6.86, 29.11], [1.48, 14.62, 28.99], [3.47, 11.06, 29.31], [1.3, 3.47, 29.21], [3.23, 3.61, 28.73], [1.53, 11.3, 28.87], [3.48, 12.68, 28.11], [1.28, 5.01, 27.9], [3.26, 5.5, 27.89], [1.58, 13.09, 28.04], [1.85, 8.48, 27.38], [3.61, 9.65, 27.7], [3.03, 6.46, 26.38], [1.57, 13.0, 26.21], [1.7, 9.9, 25.77], [3.81, 11.31, 25.92]], "relaxed_positions_A": [[3.87, 15.52, 7.22], [1.95, 1.95, 7.39], [0.0, 0.0, 9.16], [1.94, 0.0, 9.17], [3.88, 1.94, 9.17], [1.94, 1.94, 11.02], [3.88, 0.0, 11.17], [1.94, 1.94, 13.48], [0.0, 0.0, 13.64], [1.94, 1.94, 15.47], [0.0, 1.94, 15.47], [1.94, 0.0, 15.47], [0.0, 0.0, 17.31], [1.94, 1.94, 17.46], [3.87, 15.49, 19.78], [1.94, 1.98, 19.95], [3.87, 0.03, 21.82], [1.93, 0.01, 21.79], [3.88, 1.94, 21.78], [1.94, 1.96, 23.62], [3.87, 3.86, 23.77], [3.87, 3.88, 7.22], [1.95, 5.83, 7.39], [0.0, 3.89, 9.16], [1.94, 3.88, 9.17], [3.88, 5.82, 9.17], [1.94, 5.82, 11.02], [3.88, 3.88, 11.17], [1.94, 5.82, 13.48], [0.0, 3.88, 13.64], [1.94, 5.82, 15.47], [0.0, 5.82, 15.47], [1.94, 3.88, 15.47], [0.0, 3.88, 17.31], [1.94, 5.82, 17.46], [3.88, 3.88, 19.79], [1.95, 5.76, 19.94], [0.03, 3.89, 21.86], [1.94, 3.86, 21.82], [3.87, 5.81, 21.79], [2.12, 5.88, 23.86], [0.01, 7.8, 23.65], [3.87, 7.76, 7.22], [1.95, 9.71, 7.39], [0.0, 7.77, 9.16], [1.94, 7.76, 9.17], [3.88, 9.7, 9.17], [1.94, 9.71, 11.02], [3.88, 7.76, 11.17], [1.94, 9.7, 13.48], [0.0, 7.76, 13.64], [1.94, 9.7, 15.47], [0.0, 9.7, 15.47], [1.94, 7.76, 15.47], [0.0, 7.76, 17.31], [1.94, 9.7, 17.46], [0.01, 7.76, 19.74], [1.95, 9.6, 19.9], [0.03, 7.7, 21.76], [1.95, 7.73, 21.71], [0.0, 9.73, 21.69], [1.93, 9.62, 23.4], [3.85, 11.61, 23.82], [3.87, 11.64, 7.22], [1.95, 13.59, 7.39], [0.0, 11.65, 9.16], [1.94, 11.65, 9.17], [3.88, 13.59, 9.17], [1.94, 13.59, 11.02], [3.88, 11.64, 11.17], [1.94, 13.58, 13.48], [0.0, 11.64, 13.64], [1.94, 13.58, 15.47], [0.0, 13.58, 15.47], [1.94, 11.64, 15.47], [0.0, 11.64, 17.31], [1.94, 13.58, 17.46], [3.87, 11.7, 19.75], [1.93, 13.69, 19.93], [3.87, 11.66, 21.61], [1.93, 11.66, 21.76], [3.87, 13.57, 21.82], [1.9, 13.67, 23.65], [3.87, 0.02, 23.73], [0.95, 14.98, 48.71], [3.23, 0.87, 48.82], [3.39, 13.48, 48.03], [1.52, 3.51, 47.65], [1.33, 0.42, 46.85], [2.94, 1.94, 47.02], [1.39, 4.81, 46.36], [3.34, 12.96, 46.29], [1.42, 13.19, 46.16], [3.38, 5.3, 46.41], [1.44, 6.74, 45.56], [3.35, 14.58, 45.3], [1.4, 14.79, 45.0], [3.38, 6.9, 45.08], [1.43, 3.65, 45.02], [3.37, 11.33, 45.36], [1.56, 0.98, 44.27], [3.34, 8.65, 44.43], [3.36, 5.97, 43.57], [1.43, 13.85, 43.48], [3.38, 10.42, 43.82], [1.41, 2.62, 43.48], [3.38, 2.87, 43.19], [1.43, 10.73, 43.39], [3.36, 12.06, 42.38], [1.44, 4.3, 42.38], [3.43, 4.59, 42.27], [1.35, 12.36, 42.27], [2.95, 15.45, 41.78], [1.85, 7.69, 41.78], [3.43, 9.21, 41.71], [1.37, 1.45, 41.7], [3.3, 6.2, 41.02], [1.49, 13.96, 41.02], [3.43, 3.73, 40.49], [1.36, 11.49, 40.49], [3.31, 0.73, 39.79], [1.48, 8.48, 39.79], [3.79, 10.01, 39.72], [1.01, 2.25, 39.71], [3.28, 5.33, 39.23], [1.5, 13.1, 39.24], [3.38, 13.39, 39.13], [1.42, 5.62, 39.13], [3.36, 7.05, 38.27], [1.44, 14.82, 38.27], [3.36, 15.08, 37.94], [1.43, 7.32, 37.94], [3.38, 3.94, 37.95], [1.42, 11.71, 37.95], [3.49, 1.28, 37.16], [1.31, 9.04, 37.16], [1.42, 6.39, 36.39], [3.38, 14.15, 36.39], [1.43, 10.79, 36.4], [3.37, 3.03, 36.4], [1.44, 3.28, 36.07], [3.36, 11.04, 36.07], [1.42, 12.47, 35.21], [3.38, 4.71, 35.21], [1.49, 5.0, 35.1], [3.29, 12.77, 35.11], [1.01, 0.33, 34.62], [3.79, 8.1, 34.62], [1.48, 9.62, 34.54], [3.31, 1.86, 34.54], [1.36, 6.61, 33.85], [3.44, 14.37, 33.85], [1.49, 4.14, 33.32], [3.3, 11.9, 33.32], [1.37, 1.13, 32.62], [3.42, 8.89, 32.62], [1.85, 10.42, 32.55], [2.95, 2.66, 32.55], [1.34, 5.74, 32.07], [3.44, 13.51, 32.07], [1.43, 13.8, 31.88], [3.31, 6.01, 31.96], [1.36, 7.43, 31.09], [3.37, 15.21, 31.03], [1.4, 15.51, 30.62], [3.3, 7.72, 30.82], [1.34, 4.37, 30.77], [3.43, 12.05, 30.84], [1.38, 1.72, 29.95], [3.09, 9.43, 30.24], [3.26, 6.86, 29.16], [1.48, 14.63, 29.03], [3.47, 11.05, 29.33], [1.3, 3.47, 29.26], [3.23, 3.61, 28.78], [1.53, 11.3, 28.91], [3.49, 12.69, 28.17], [1.27, 4.99, 27.95], [3.25, 5.51, 27.93], [1.58, 13.09, 28.08], [1.84, 8.51, 27.38], [3.61, 9.66, 27.75], [3.0, 6.48, 26.45], [1.58, 13.02, 26.26], [1.7, 9.91, 25.79], [3.81, 11.34, 25.91]], "largest_force_eV_per_A": 0.065}, "notes_on_the_results": {"warnings": ["Bi₂Ti₄O₁₁'s bare levels, and so the dipole, are those of its partly filled plane, and may be far from a real surface's. So may the line-up, where the crystals hardly bond."]}, "run_times": ["structure search with the learned potential PET-MAD and D3 (186 atoms): 443 s on 16 vCPUs (AMD EPYC).", "r²SCAN+rVV10 potentials and edges of a bulk crystal in our DFT code, 2 runs (7 to 34 atoms): 4 to 15 s each on 16 vCPUs (AMD EPYC).", "HSE06 band edges of a bulk crystal in our DFT code (7 atoms): 5 s on 16 vCPUs (AMD EPYC).", "HSE06 band edges of a bulk crystal in our DFT code (34 atoms): 14 s on 60 vCPUs (AMD EPYC).", "r²SCAN+rVV10 relaxation of a slab in our DFT code, 3 runs (84 to 186 atoms): 101 to 855 s each on 16 vCPUs (AMD EPYC).", "r²SCAN+rVV10 single point of a slab in our DFT code, 3 runs (84 to 186 atoms): 65 to 338 s each on 16 vCPUs (AMD EPYC, Intel Xeon)."]}